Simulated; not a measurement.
{"solid": "Sc7Cl12", "about": "A crystal that was tested as a rival to conductors in their atomic layer deposition. It may be unstable, or no solid at these temperatures. It was relaxed from a database's structure, with no shaking. No other forms were searched, so this needn't be the lowest or the usual one.", "method": "Plane-wave PAW DFT, with no Hubbard U or spin–orbit coupling. rev-vdW-DF2 made the structures, and the other functionals are single points on those. Each energy had a search for lower electronic states, and is extrapolated to no smearing. optB88-vdW is close kin to rev-vdW-DF2, so their agreement shows little, and RPBE has no dispersion, which leaves layered and molecular crystals strained or unbound. Every functional's thermal terms come from rev-vdW-DF2's harmonic phonons (by phonopy), at a fixed volume, with no electronic, magnetic or configurational entropy. Melting, sublimation and other changes of phase are ignored.", "lab_check": "This sort of solid hasn't been checked against measurements here.", "formation_in_eV_an_atom": {"from": "solid Sc and Cl₂ as an ideal gas at 1 bar", "static_energy": {"rev-vdW-DF2": -1.97, "r²SCAN+rVV10": -2.158, "optB88-vdW": -2.053, "RPBE": -1.676}, "agreement_on_that": "The methods agree on the sign, and range over 0.48 eV an atom, or 25% of their mean.", "enthalpy_at_298_K": {"rev-vdW-DF2": -1.958, "r²SCAN+rVV10": -2.145, "optB88-vdW": -2.041, "RPBE": -1.664}, "free_energy_at_200_°C": {"rev-vdW-DF2": -1.708, "r²SCAN+rVV10": -1.895, "optB88-vdW": -1.791, "RPBE": -1.414}, "free_energy_at_300_°C": {"rev-vdW-DF2": -1.657, "r²SCAN+rVV10": -1.844, "optB88-vdW": -1.74, "RPBE": -1.363}, "free_energy_at_400_°C": {"rev-vdW-DF2": -1.606, "r²SCAN+rVV10": -1.793, "optB88-vdW": -1.689, "RPBE": -1.312}}, "in_rev-vdW-DF2": {"space_group": "R-3 (148)", "volume_in_Å³_an_atom": 21.93, "shortest_distances_in_Å": {"Cl–Sc": 2.545, "Sc–Sc": 3.324}, "structure": {"cell": {"a_Å": 7.972, "b_Å": 7.972, "c_Å": 7.972, "alpha": 107.442, "beta": 107.442, "gamma": 107.442}, "fractional_positions": "Sc 0.5000 0.5000 0.5000; Sc 0.1106 0.0370 0.3245; Sc 0.3245 0.1106 0.0370; Sc 0.0370 0.3245 0.1106; Sc 0.8894 0.9630 0.6755; Sc 0.6755 0.8894 0.9630; Sc 0.9630 0.6755 0.8894; Cl 0.1533 0.3891 0.4719; Cl 0.4719 0.1533 0.3891; Cl 0.3891 0.4719 0.1533; Cl 0.8467 0.6109 0.5281; Cl 0.5281 0.8467 0.6109; Cl 0.6109 0.5281 0.8467; Cl 0.7709 0.9238 0.3123; Cl 0.0762 0.6877 0.2291; Cl 0.6877 0.2291 0.0762; Cl 0.2291 0.0762 0.6877; Cl 0.9238 0.3123 0.7709; Cl 0.3123 0.7709 0.9238"}, "phonons": {"atoms_in_the_supercell": 38, "highest_in_cm⁻¹_with_no_LO–TO_splitting": 326, "zero_point_energy_in_eV_an_atom": 0.034, "entropy_at_298_K_in_J/K_a_mole_of_formula_units": 598.9}}, "Kohn–Sham_gap_in_eV_on_the_k-mesh,_which_can_miss_the_band_edges_or_a_crossing": {"rev-vdW-DF2": 0.0, "r²SCAN+rVV10": 0.27, "optB88-vdW": 0.0, "RPBE": 0.04}, "moments_in_μB": {"rev-vdW-DF2": {"largest_on_an_atom": 0.68, "net_a_formula_unit": 4.74}, "r²SCAN+rVV10": {"largest_on_an_atom": 0.78, "net_a_formula_unit": 5.0}, "optB88-vdW": {"largest_on_an_atom": 0.71, "net_a_formula_unit": 4.81}, "RPBE": {"largest_on_an_atom": 0.75, "net_a_formula_unit": 4.96}}, "doubts": ["Only collinear magnetic orders that fit this cell were searched. Without a U these functionals describe such a salt's open d shells poorly.", "Some of these results are doubtful; see the notes after them."], "notes_on_the_results": {"doubts": ["1.8% of its modes are imaginary, down to 137i cm⁻¹, so either this structure would distort or the supercell or its k-mesh is too small. They count as 50 cm⁻¹, which makes its entropy doubtful.", "The phonons' undisplaced supercell has forces of up to 0.37 eV/Å, so its k-mesh is too coarse or its electronic state is another, and its thermal terms are doubtful.", "r²SCAN+rVV10's value counts from a magnetic state of Sc, which has no moment in rev-vdW-DF2."]}, "run_times": ["rev-vdW-DF2 relaxation of a crystal, 2 runs (19 atoms): 10 to 14 s each on 16 vCPUs (AMD EPYC).", "rev-vdW-DF2 single point, with a search for lower electronic states, 2 runs (19 atoms): 53 to 103 s each on 16 vCPUs (AMD EPYC).", "r²SCAN+rVV10 single point, with a search for lower electronic states (19 atoms): 57 s on 16 vCPUs (AMD EPYC).", "optB88-vdW single point, with a search for lower electronic states (19 atoms): 58 s on 16 vCPUs (AMD EPYC).", "RPBE single point, with a search for lower electronic states (19 atoms): 40 s on 16 vCPUs (AMD EPYC).", "rev-vdW-DF2 forces for phonopy's finite displacements, in the DFT code (38 atoms): 121 s on 16 vCPUs (AMD EPYC)."]}